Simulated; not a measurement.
{"material": "amorphous Si₈₈Ta₁₂ oxide", "family": "silicate, aluminate and oxynitride glasses", "design": {"Al": 0, "Mg": 0, "Sr": 0, "La": 0, "Y": 0, "Sc": 0, "Ta": 12, "Ti": 0, "nitrogen": 0}, "nominal_atomic_percent": {"Si": 28.76, "Ta": 3.92, "O": 67.32}, "method": "One small cell of this glass, which a learned potential quenched from the melt. r²SCAN in the DFT code relaxed the atoms without spin, in a cell whose volume the potential had set, and HSE06 was run on the result. A gap lies between a cell's highest filled and lowest empty levels at Γ, so tail and defect states count. The formation energy is from the elements' crystals and O₂ and N₂ molecules, with no correction. The quench is many orders of magnitude faster than any real melt's, and the glass has no hydrogen or pores, so a deposited film may be denser or lighter. This composition may crystallise or unmix when it is really melted.", "check_against_measurements": "None of these values has been checked against measurements.", "atoms_in_the_cell": {"O": 53, "Si": 24, "Ta": 2}, "shows_crystalline_order": false, "formation_energy_ev_per_atom": -2.922, "r2scan_gap_ev": 4.821, "hse06_gap_ev": 6.055, "relaxation": {"converged": true, "steps": 7, "energy_change_ev": -0.116, "largest_force_left_ev_per_angstrom": 0.05}, "structure_from_the_learned_potential": {"cubic_cell_side_angstrom": 10.686, "positions_angstrom": {"O": [[10.38, 3.345, 7.026], [1.149, 6.135, 9.956], [3.935, 2.737, 8.251], [10.538, 4.38, 0.729], [1.752, 7.338, 4.684], [3.68, 7.923, 3.199], [1.369, 9.511, 5.993], [3.522, 7.172, 9.061], [2.546, 10.593, 4.137], [9.538, 6.709, 0.382], [1.262, 7.347, 7.738], [1.282, 2.171, 5.154], [7.298, 0.146, 4.201], [2.738, 5.0, 8.092], [8.244, 5.538, 3.565], [5.748, 6.271, 3.725], [5.746, 1.156, 2.371], [5.76, 2.49, 6.356], [6.896, 9.607, 6.443], [0.532, 0.453, 8.302], [3.427, 1.145, 6.246], [9.649, 2.361, 9.312], [7.394, 7.285, 1.876], [7.519, 2.809, 3.428], [7.397, 8.161, 4.343], [4.558, 4.59, 10.016], [5.47, 8.823, 8.547], [1.175, 1.6, 10.602], [5.317, 0.561, 7.978], [4.388, 5.983, 1.53], [2.747, 9.547, 8.588], [3.114, 1.167, 1.601], [8.44, 0.806, 1.968], [9.71, 3.529, 4.546], [2.441, 4.359, 0.865], [7.681, 10.49, 8.692], [4.692, 3.349, 1.666], [4.998, 9.522, 4.635], [7.786, 3.456, 7.895], [1.174, 4.809, 5.404], [7.322, 4.395, 5.565], [9.898, 8.919, 8.472], [3.338, 5.401, 3.936], [9.695, 0.009, 10.453], [0.977, 5.414, 2.875], [8.0, 8.628, 10.378], [3.706, 2.222, 3.878], [9.441, 8.983, 1.786], [1.086, 2.746, 2.34], [0.454, 0.27, 1.974], [3.768, 8.285, 6.557], [5.461, 4.766, 7.553], [9.622, 4.978, 9.014]], "Si": [[9.656, 10.548, 1.524], [1.779, 5.789, 4.264], [2.675, 1.376, 4.828], [1.518, 1.425, 1.5], [1.097, 4.262, 1.746], [4.324, 1.95, 2.397], [8.204, 4.048, 4.247], [7.225, 6.816, 3.429], [6.586, 3.801, 6.853], [7.239, 1.252, 3.021], [10.37, 5.564, 10.325], [0.007, 1.198, 9.597], [6.339, 10.027, 7.878], [8.586, 7.835, 0.975], [4.035, 4.57, 0.844], [4.281, 6.434, 3.085], [4.174, 4.323, 8.476], [6.58, 9.506, 4.853], [2.135, 6.386, 8.698], [3.928, 8.473, 8.171], [4.581, 1.727, 7.182], [9.359, 3.562, 8.259], [0.32, 3.438, 5.526], [8.8, 9.604, 9.398]], "Ta": [[1.035, 9.302, 7.738], [3.068, 8.863, 4.816]]}}, "structure_relaxed_by_dft": {"cubic_cell_side_angstrom": 10.686, "positions_angstrom": {"O": [[10.384, 3.396, 7.036], [1.18, 6.08, 9.909], [3.985, 2.715, 8.276], [10.519, 4.417, 0.744], [1.773, 7.372, 4.677], [3.775, 7.918, 3.255], [1.391, 9.52, 6.025], [3.54, 7.131, 9.028], [2.526, 10.604, 4.152], [9.625, 6.785, 0.352], [1.302, 7.349, 7.709], [1.271, 2.187, 5.181], [7.29, 0.127, 4.188], [2.751, 4.971, 8.042], [8.276, 5.525, 3.573], [5.779, 6.176, 3.667], [5.704, 1.174, 2.418], [5.789, 2.48, 6.366], [6.926, 9.559, 6.424], [0.55, 0.441, 8.321], [3.434, 1.162, 6.246], [9.656, 2.376, 9.304], [7.451, 7.23, 1.857], [7.509, 2.797, 3.48], [7.334, 8.141, 4.292], [4.529, 4.586, 10.016], [5.487, 8.769, 8.512], [1.14, 1.638, 10.615], [5.305, 0.499, 7.924], [4.352, 5.998, 1.519], [2.77, 9.515, 8.558], [3.074, 1.188, 1.611], [8.391, 0.823, 1.957], [9.717, 3.538, 4.558], [2.414, 4.366, 0.882], [7.666, 10.459, 8.677], [4.662, 3.362, 1.676], [4.979, 9.58, 4.687], [7.788, 3.457, 7.904], [1.188, 4.831, 5.409], [7.338, 4.408, 5.587], [9.895, 8.895, 8.494], [3.332, 5.409, 3.929], [9.679, 0.022, 10.445], [0.962, 5.436, 2.894], [7.986, 8.65, 10.402], [3.659, 2.25, 3.883], [9.422, 9.009, 1.8], [1.06, 2.773, 2.354], [0.411, 0.31, 1.976], [3.775, 8.238, 6.531], [5.471, 4.757, 7.563], [9.605, 4.992, 9.025]], "Si": [[9.618, 10.574, 1.517], [1.786, 5.815, 4.267], [2.66, 1.389, 4.848], [1.482, 1.457, 1.504], [1.073, 4.29, 1.768], [4.286, 1.973, 2.408], [8.209, 4.048, 4.271], [7.238, 6.781, 3.405], [6.592, 3.8, 6.863], [7.208, 1.256, 3.037], [10.388, 5.577, 10.312], [0.004, 1.204, 9.585], [6.347, 9.98, 7.854], [8.615, 7.848, 0.969], [4.005, 4.581, 0.845], [4.298, 6.408, 3.083], [4.18, 4.308, 8.471], [6.572, 9.493, 4.845], [2.152, 6.358, 8.65], [3.944, 8.434, 8.148], [4.606, 1.717, 7.179], [9.353, 3.582, 8.265], [0.325, 3.468, 5.537], [8.794, 9.59, 9.39]], "Ta": [[1.05, 9.279, 7.752], [3.104, 8.867, 4.823]]}}, "run_times": ["a learned potential's quench at 7 K/ps in LAMMPS, 4 melts to a run, 4 runs (401 atoms): 4,450 to 4,543 s each on 4 vCPUs (AMD EPYC).", "a learned potential's quench of 6 small cells in LAMMPS (83 atoms): 242 s on 4 vCPUs (AMD EPYC).", "r²SCAN relaxation, 6 runs (79 to 83 atoms): 45 to 118 s each on 16 vCPUs (AMD EPYC, Intel Xeon).", "r²SCAN single point, 6 runs (79 to 83 atoms): 9 to 10 s each on 16 vCPUs (AMD EPYC).", "HSE06 single point, 6 runs (79 to 83 atoms): 19 to 29 s each on 16 vCPUs (AMD EPYC, Intel Xeon)."]}